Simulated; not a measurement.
{"material": "Pnma Nb₂C(100) on 4H SiC(10-10)", "family": "metals on semiconductors and insulators", "design": {"substrate": "SiC 4H", "film": "Nb2C", "fit": 1}, "method": "One abrupt interface between two stoichiometric slabs in vacuum, at 0 K, with the film strained to the substrate. Indices are on the axes of each space group's standard setting. Each crystal was relaxed beforehand in r²SCAN+rVV10 in VASP. The learned potential PET-MAD ranked its faces and endings, and with D3 chose the arrangement, and but for magnetic metals and some other magnets set the film's thinning and inner displacements and each slab's far face, which DFT holds as they are. r²SCAN+rVV10 in our DFT code (PAW, 480 eV, dipole correction) relaxed up to 6 Å on each side of the interface, and the same atoms of each slab alone, for up to three pairs of endings. The values are those of the pair with the highest work of separation less the cost of its two cuts, which is the potential's less what the bare slabs gain in DFT. Band edges are those of the unstrained bulk crystals in HSE06, plus any spin–orbit shift from r²SCAN in VASP, lined up by the atoms' potentials in each slab's middle, and followed to the interface along any field there.", "check_against_measurements": {"summary": "The barriers were compared with published measurements on 249 pairs, whatever face was measured and with a pair's two barriers related by its measured gap, and were 0.45 eV off for electrons and 0.53 for holes (root mean square), with the largest misses on wide gaps. Their differences between two substrates under one metal beat predicting none, though for electrons only narrowly without the gaps of over 5 eV, but those between two metals on one substrate didn't: they were 0.44 eV off against 0.38, though 70% of those measured at 0.2 eV or more had the right sign. The works were compared with those of 62 pairs, mostly from liquid drops on ceramics or glass and then raised by 28% (the median by which the solid metals' calculated surface energies exceed their liquids' measured surface tensions), and were 0.76 J/m² too high on average, most of all on nitrides, SiC and diamond, and their differences were worse than predicting none (1.04 against 0.54 J/m²). The dipole is unchecked. Where two metals' barriers were calculated to differ by 0.65 eV or more, the measured difference was typically a third of that, so a ranking of metals is the calculation's, and may not hold in real contacts. The 25 electron barriers that were calculated at 0.6 eV or less, with 1.5 eV or more for holes, were 0.5 eV too low on average. About a fifth of the library was added after this comparison: most of its magnets, ordered alloys and semimetals, every crystal of over 24 atoms, and those with Pr, Nd or a noble gas. Eleven electron barriers with those metals, seven of them Cr's, were then 0.77 eV off, or 0.43 without Cr on BN, which was 2.2 eV too low. Three more were stopped unfinished.", "properties": {"electron barrier": {"bar": "missed, with an error in a change of substrate of 0.63 eV, against a bar of 0.40 and 1.31 for predicting no change", "least_change_taken_as_resolved": "0.65 eV"}, "hole barrier": {"bar": "missed, with an error in a change of substrate of 0.80 eV, against a bar of 0.40 and 1.71 for predicting no change", "least_change_taken_as_resolved": "0.8 eV"}}, "failed": {"a barrier's change between two metals on one substrate": "an error of 0.44 eV, against a bar of 0.40 and 0.38 for predicting no change", "work of separation": "an error in a change of 1.04 J/m², against a bar of 0.45 and 0.54 for predicting no change"}}, "known_limit": "Against measurements of liquid metals on crystals with a gap, this method's works of separation did worse than predicting no change. They are those of ideal, clean faces, and can be many times the measured ones, above all on diamond, SiC and nitrides.", "warnings": ["Nothing tests how far the two crystals would react in time, or whether this interface could be grown. Other faces, endings or oxygen contents can give very different values."], "caution": "Some of these results are doubtful; see the notes after them.", "substrate": {"formula": "SiC", "space_group": "P6_3mc (4H)", "lattice_lengths_A": [3.074, 3.074, 10.063], "face": "(10-10)", "cells_in_the_ending": 1, "outer_planes_before_relaxing": "SiC, Si₂C₂ at 0.9 Å, SiC at 1.8 Å, SiC at 2.7 Å", "on_the_relaxed_bare_face": "each element's outermost atom lies at a depth of 0.0 Å for C and 0.1 Å for Si", "hse06_gap_eV": 3.14, "r2scan_rvv10_gap_without_spin_orbit_coupling_eV": 2.57, "spin_orbit_coupling_included": false, "bare_ionisation_energy_eV": 6.39, "bare_electron_affinity_eV": 3.25}, "film": {"formula": "Nb2C", "space_group": "Pnma", "lattice_lengths_A": [10.951, 3.088, 4.964], "face": "(100)", "cells_in_the_ending": 1, "outer_planes_before_relaxing": "Nb, C at 0.9 Å, Nb at 1.7 Å, Nb at 2.7 Å", "on_the_relaxed_bare_face": "each element's outermost atom lies at a depth of 0.0 Å for Nb and 0.6 Å for C", "note": "The lattice lengths are the unstrained crystal's, and the bare levels the strained film's.", "bare_work_function_eV": 3.53}, "fit": "2 cells of Nb₂C(100) on 1 of SiC(10-10), with [010] along [1-210], in 30.9 Å² and 92 atoms; the film is strained by +1.4% and −0.4% in the plane and −0.4% along its normal", "values": {"electron_barrier_eV": 1.79, "hole_barrier_eV": 1.35, "work_of_separation_J_per_m2": 3.82, "shortest_distance_across_A": 2.02, "interface_dipole_eV": -1.52}, "standard_errors": {"work_of_separation_J_per_m2": 0.05, "electron_barrier_eV": 0.01, "hole_barrier_eV": 0.01, "interface_dipole_eV": 0.07, "shortest_distance_across_A": 0.02}, "definitions": {"electron_barrier_eV": "The substrate's conduction edge less the Fermi level.", "hole_barrier_eV": "The Fermi level less the substrate's valence edge.", "work_of_separation_J_per_m2": "The energy to part the interface into two relaxed slabs, with the film still strained.", "shortest_distance_across_A": "The shortest distance between an atom of the substrate and one of the film.", "interface_dipole_eV": "How far joining raises the film's levels against the substrate's, from where a common vacuum level puts them.", "standard_errors": "Rough allowances for tied endings, a field in a slab, charge in r²SCAN's bands or a semimetal's gap on the k-mesh. They aren't statistical, and leave out the method's own error."}, "search": ["the learned potential PET-MAD, with D3's dispersion, relaxed 32 placings of 2 pairs of endings, and has a work of separation of 4.00 J/m² for this one", "SiC ends, before relaxing and in one cell of its face, in SiC, Si₂C₂ at 0.9 Å, SiC at 1.8 Å, SiC at 2.7 Å", "Nb₂C ends, before relaxing and in one cell of its face, in Nb, C at 0.9 Å, Nb at 1.7 Å, Nb at 2.7 Å"], "other_endings": ["in the same DFT with Nb₂C ending in another arrangement of the same planes, which ranks 0.28 J/m² behind: electron barrier 1.81 eV, hole barrier 1.33 eV, dipole −1.65 eV and work of separation 3.72 J/m², with a bare work function of 3.41 eV for Nb₂C and C–Si nearest across (its joined cell's furthest atom, of Si, moved 0.28 Å; less sure, for states deep in a bare slab's gap)", "another pair of endings ties with the first, in this ranking or in the potential's alone, so its values could have come first"], "bonding": "shortest distance across 2.02 Å (C–Si, the film's atom first); contacts within 1.17 times their covalent radii and 0.7 Å of both atoms' shortest: C–Si 3.2 per nm² at 2.02 Å, Nb–C 12.9 per nm² at 2.30–2.54 Å, Nb–Si 9.7 per nm² at 2.54–2.71 Å", "structure": {"cell_A": [[3.074, 0.0, 0.0], [0.0, 10.063, 0.0], [0.0, 0.0, 48.0]], "symbols": "Si C Si Si C C Si C Si C Si Si C C Si C Si C Si Si C C Si C Si C Si Si C C Si C Si C Si Si C C Si C Si C Si Si C C Si C Si C Si Si C C Si C Nb C Nb Nb C Nb Nb C Nb Nb C Nb Nb C Nb Nb C Nb Nb C Nb Nb C Nb Nb C Nb Nb C Nb Nb C Nb Nb C Nb", "substrate_atoms": 56, "positions_from_the_learned_potential_A": [[1.54, 2.4, 7.12], [1.54, 0.69, 7.06], [3.07, 9.98, 7.67], [3.07, 5.07, 7.98], [3.07, 8.19, 7.91], [3.07, 3.26, 7.68], [1.54, 7.62, 8.64], [1.54, 5.69, 8.71], [0.0, 2.47, 9.62], [3.07, 0.63, 9.59], [1.54, 0.0, 10.46], [1.54, 5.05, 10.52], [1.54, 8.18, 10.5], [1.54, 3.17, 10.45], [3.07, 7.58, 11.36], [3.07, 5.66, 11.36], [1.54, 2.52, 12.25], [1.54, 0.62, 12.25], [3.07, 0.0, 13.14], [3.07, 5.03, 13.14], [3.07, 8.18, 13.14], [3.07, 3.15, 13.14], [1.54, 7.55, 14.03], [1.54, 5.66, 14.03], [0.0, 2.52, 14.92], [0.0, 0.62, 14.92], [1.54, 0.0, 15.8], [1.54, 5.03, 15.8], [1.54, 8.18, 15.8], [1.54, 3.15, 15.8], [3.07, 7.55, 16.69], [3.07, 5.66, 16.69], [1.54, 2.52, 17.58], [1.54, 0.62, 17.58], [3.07, 0.0, 18.46], [3.07, 5.03, 18.46], [3.07, 8.18, 18.46], [3.07, 3.15, 18.46], [1.54, 7.55, 19.35], [1.54, 5.66, 19.35], [3.07, 2.52, 20.25], [3.07, 0.62, 20.24], [1.54, 0.01, 21.13], [1.54, 5.01, 21.09], [1.54, 8.19, 21.15], [1.53, 3.13, 21.14], [0.01, 7.56, 22.04], [3.07, 5.68, 21.92], [1.53, 2.5, 22.98], [1.53, 0.6, 22.91], [3.07, 0.03, 23.83], [3.07, 4.95, 23.61], [0.02, 8.06, 23.89], [3.06, 3.13, 23.76], [1.56, 7.26, 24.72], [1.53, 5.42, 24.62], [1.56, 1.39, 40.94], [0.03, 0.11, 40.37], [1.56, 8.89, 39.52], [0.02, 1.4, 38.42], [1.56, 2.7, 37.6], [0.02, 9.0, 36.76], [1.56, 1.48, 35.77], [0.02, 7.77, 34.9], [1.56, 9.05, 34.03], [0.03, 1.5, 33.03], [1.56, 0.22, 32.16], [0.02, 9.02, 31.29], [1.55, 1.44, 30.3], [0.02, 0.18, 29.45], [1.56, 8.92, 28.64], [3.04, 1.39, 27.53], [1.5, 2.63, 26.7], [0.07, 9.06, 26.12], [1.56, 6.42, 40.94], [0.03, 5.14, 40.37], [1.56, 3.86, 39.52], [0.02, 6.43, 38.42], [1.56, 7.74, 37.6], [0.02, 3.96, 36.76], [1.56, 6.51, 35.77], [0.02, 2.74, 34.9], [1.56, 4.01, 34.03], [0.03, 6.53, 33.03], [1.56, 5.25, 32.16], [0.02, 3.99, 31.29], [1.57, 6.46, 30.31], [0.03, 5.2, 29.44], [1.56, 3.9, 28.62], [0.09, 6.4, 27.57], [1.62, 7.66, 26.66], [3.03, 3.87, 25.95]], "relaxed_positions_A": [[1.54, 2.4, 7.12], [1.54, 0.69, 7.06], [3.07, 9.98, 7.67], [3.07, 5.07, 7.98], [3.07, 8.19, 7.91], [3.07, 3.26, 7.68], [1.54, 7.62, 8.64], [1.54, 5.69, 8.71], [0.0, 2.47, 9.62], [3.07, 0.63, 9.59], [1.54, 0.0, 10.46], [1.54, 5.05, 10.52], [1.54, 8.18, 10.5], [1.54, 3.17, 10.45], [3.07, 7.58, 11.36], [3.07, 5.66, 11.36], [1.54, 2.52, 12.25], [1.54, 0.62, 12.25], [3.07, 0.0, 13.14], [3.07, 5.03, 13.14], [3.07, 8.18, 13.14], [3.07, 3.15, 13.14], [1.54, 7.55, 14.03], [1.54, 5.66, 14.03], [0.0, 2.52, 14.92], [0.0, 0.62, 14.92], [1.54, 0.0, 15.8], [1.54, 5.03, 15.8], [1.54, 8.18, 15.8], [1.54, 3.15, 15.8], [3.07, 7.55, 16.69], [3.07, 5.66, 16.69], [1.54, 2.52, 17.58], [1.54, 0.62, 17.58], [3.07, 0.0, 18.46], [3.07, 5.03, 18.46], [3.07, 8.18, 18.46], [3.07, 3.15, 18.46], [1.54, 7.55, 19.35], [1.54, 5.66, 19.35], [3.07, 2.51, 20.25], [3.07, 0.62, 20.24], [1.54, 0.01, 21.14], [1.54, 5.01, 21.09], [1.54, 8.19, 21.16], [1.54, 3.13, 21.14], [0.01, 7.56, 22.04], [3.08, 5.68, 21.93], [1.53, 2.51, 22.97], [1.53, 0.6, 22.92], [3.06, 0.06, 23.86], [3.08, 4.96, 23.62], [0.02, 8.05, 23.91], [3.07, 3.14, 23.77], [1.55, 7.25, 24.73], [1.54, 5.41, 24.65], [1.56, 1.39, 41.0], [0.02, 0.11, 40.44], [1.56, 8.89, 39.58], [0.01, 1.4, 38.49], [1.55, 2.7, 37.67], [0.02, 9.0, 36.83], [1.55, 1.48, 35.83], [0.02, 7.78, 34.97], [1.55, 9.05, 34.1], [0.02, 1.5, 33.09], [1.55, 0.22, 32.23], [0.01, 9.02, 31.36], [1.55, 1.42, 30.35], [0.01, 0.16, 29.49], [1.55, 8.91, 28.66], [3.07, 1.39, 27.54], [1.53, 2.62, 26.71], [0.03, 8.99, 26.13], [1.56, 6.42, 41.0], [0.02, 5.14, 40.44], [1.56, 3.86, 39.58], [0.01, 6.43, 38.49], [1.55, 7.74, 37.67], [0.02, 3.97, 36.83], [1.55, 6.52, 35.83], [0.02, 2.74, 34.97], [1.55, 4.01, 34.1], [0.02, 6.53, 33.09], [1.55, 5.26, 32.23], [0.01, 3.99, 31.36], [1.55, 6.44, 30.37], [0.02, 5.17, 29.5], [1.55, 3.88, 28.65], [0.03, 6.38, 27.63], [1.57, 7.61, 26.72], [3.07, 3.86, 25.95]], "largest_force_eV_per_A": 0.045}, "notes_on_the_results": {"warnings": ["Alone, the slab of SiC has states deep in its gap, as a face that isn't fully reconstructed does. Its bare levels, the dipole and the work may therefore be far from a real surface's, and so may the line-up where the crystals hardly bond."]}, "run_times": ["structure search with the learned potential PET-MAD and D3 (92 atoms): 217 s on 16 vCPUs (AMD EPYC).", "r²SCAN+rVV10 potentials and edges of a bulk crystal in our DFT code (8 atoms): 9 s on 16 vCPUs (AMD EPYC).", "HSE06 band edges of a bulk crystal in our DFT code (8 atoms): 6 s on 16 vCPUs (AMD EPYC).", "r²SCAN+rVV10 relaxation of a slab in our DFT code, 4 runs (36 to 92 atoms): 66 to 516 s each on 16 vCPUs (Intel Xeon).", "r²SCAN+rVV10 single point of a slab in our DFT code, 5 runs (36 to 92 atoms): 55 to 524 s each on 16 vCPUs (Intel Xeon).", "r²SCAN+rVV10 relaxation of a slab in our DFT code (36 atoms): 176 s on 16 vCPUs (AMD EPYC)."]}